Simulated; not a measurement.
{"material": "Fd-3m Si(100) on Cmc2₁ SrBi₂Ta₂O₉(100)", "family": "junctions of semiconductors and insulators", "design": {"substrate": "SrBi2Ta2O9", "film": "Si", "fit": 1}, "method": "One abrupt interface between two stoichiometric slabs in vacuum, at 0 K, with the film strained to the substrate. Indices are on the axes of each space group's standard setting. Each crystal was relaxed beforehand in r²SCAN+rVV10 in VASP. The learned potential PET-MAD ranked its faces and endings, and with D3 chose the arrangement, and but for magnetic metals and some other magnets set the film's thinning and inner displacements and each slab's far face, which DFT holds as they are. r²SCAN+rVV10 in our DFT code (PAW, 480 eV, dipole correction) relaxed up to 6 Å on each side of the interface, and the same atoms of each slab alone, for up to three pairs of endings. The values are those of the pair with the highest work of separation less the cost of its two cuts, which is the potential's less what the bare slabs gain in DFT. Band edges are those of the unstrained bulk crystals in HSE06, plus any spin–orbit shift from r²SCAN in VASP, lined up by the atoms' potentials in each slab's middle, and followed to the interface along any field there.", "check_against_measurements": {"summary": "The valence offsets were compared with published measurements on 103 pairs, whatever face was measured, and the conduction offsets on 40, many of them derived from measured gaps. They were 0.91 and 0.93 eV off (root mean square). Half of the valence offsets were within 0.38 eV, but 19 missed by over 1 eV, and the worst by 3.9 eV. Sorted afterwards, those with a face that is said to be made neutral by a partly filled plane, or with a warning of a field, did no better than predicting no change, and those with a gap of over 6 eV were about 1.2 eV off. The work and the dipole are unchecked. About a fifth of the library was added after this comparison: most of its magnets, ordered alloys and semimetals, every crystal of over 24 atoms, and those with Pr, Nd or a noble gas.", "properties": {"valence offset": {"bar": "missed, with a mean error in a change of 0.92 eV, against a bar of 0.35 and 1.76 for predicting no change", "least_change_taken_as_resolved": "0.95 eV"}, "conduction offset": {"bar": "missed, with a mean error in a change of 0.70 eV, against a bar of 0.35 and 1.42 for predicting no change", "least_change_taken_as_resolved": "0.95 eV"}}}, "known_limit": "Our DFT code often warns that a k-mesh, which is shifted off Γ, lacks the crystal's symmetry. For 107 bulk crystals with that warning, the HSE06 gaps were within 0.1 eV of VASP's. Its effect on the slabs is untested.", "warnings": ["Only those faces of SrBi₂Ta₂O₉ that have small cells were tried, so it may have one of lower energy.", "Nothing tests how far the two crystals would react in time, or whether this interface could be grown. Other faces, endings or oxygen contents can give very different values."], "caution": "Some of these results are doubtful; see the notes after them.", "substrate": {"formula": "SrBi2Ta2O9", "space_group": "Cmc2_1", "lattice_lengths_A": [24.755, 5.533, 5.518], "face": "(100)", "cells_in_the_ending": 1, "outer_planes_before_relaxing": "O₂, Bi₂ at 1.3 Å, O₂ at 2.3 Å (the cut goes through a plane of O₄, and leaves it partly filled, with O₂)", "on_the_relaxed_bare_face": "each element's outermost atom lies at a depth of 0.0 Å for O, 1.1 Å for Bi, 4.2 Å for Ta and 6.3 Å for Sr", "hse06_gap_eV": 3.74, "r2scan_rvv10_gap_without_spin_orbit_coupling_eV": 2.9, "spin_orbit_coupling_included": true, "bare_ionisation_energy_eV": 8.6, "bare_electron_affinity_eV": 4.87}, "film": {"formula": "Si", "space_group": "Fd-3m", "lattice_lengths_A": [5.431, 5.431, 5.431], "face": "(100)", "cells_in_the_ending": 1, "outer_planes_before_relaxing": "Si, Si at 1.4 Å, Si at 2.7 Å", "note": "The lattice lengths are the unstrained crystal's, and the bare levels the strained film's.", "hse06_gap_eV": 1.12, "r2scan_rvv10_gap_without_spin_orbit_coupling_eV": 0.72, "spin_orbit_coupling_included": false, "bare_ionisation_energy_eV": 5.11, "bare_electron_affinity_eV": 4.0}, "fit": "2 cells of Si(100) on 1 of SrBi₂Ta₂O₉(100), with [010] along [001], in 30.5 Å² and 94 atoms; the film is strained by +1.9% and +1.6% in the plane and −1.5% along its normal", "values": {"valence_offset_eV": 2.07, "conduction_offset_eV": -0.55, "work_of_separation_J_per_m2": 2.93, "shortest_distance_across_A": 1.63, "interface_dipole_eV": -1.42, "alignment": "straddling (type I), with the lower conduction edge in Si and the higher valence edge in Si"}, "standard_errors": {}, "definitions": {"valence_offset_eV": "The film's valence edge less the substrate's.", "conduction_offset_eV": "The film's conduction edge less the substrate's.", "work_of_separation_J_per_m2": "The energy to part the interface into two relaxed slabs, with the film still strained.", "shortest_distance_across_A": "The shortest distance between an atom of the substrate and one of the film.", "interface_dipole_eV": "How far joining raises the film's levels against the substrate's, from where a common vacuum level puts them."}, "search": ["the learned potential PET-MAD, with D3's dispersion, relaxed 32 placings, and has a work of separation of 2.91 J/m² for this one", "SrBi₂Ta₂O₉ ends, before relaxing and in one cell of its face, in O₂, Bi₂ at 1.3 Å, O₂ at 2.3 Å (the cut goes through a plane of O₄, and leaves it partly filled, with O₂)", "Si ends, before relaxing and in one cell of its face, in Si, Si at 1.4 Å, Si at 2.7 Å", "the far face of Si, away from the interface, is capped with hydrogen, which the count of atoms includes"], "other_endings": [], "bonding": "shortest distance across 1.63 Å (Si–O, the film's atom first); contacts within 1.17 times their covalent radii and 0.7 Å of both atoms' shortest: Si–O 9.8 per nm² at 1.63–1.69 Å", "structure": {"cell_A": [[5.518, 0.0, 0.0], [0.0, 5.533, 0.0], [0.0, 0.0, 64.0]], "symbols": "O O Bi Bi O O Ta Ta O O O O Sr Sr O O O O O O Ta Ta O O Bi Bi O O O O Bi Bi O O Ta Ta O O O O Sr Sr O O O O Ta Ta O O O O Bi Bi O O Si Si Si Si Si Si Si Si Si Si Si Si Si Si Si Si Si H H Si Si Si Si Si Si Si Si Si Si Si Si Si Si Si Si Si H H", "substrate_atoms": 56, "positions_from_the_learned_potential_A": [[1.39, 0.34, 7.25], [4.15, 5.21, 7.25], [5.3, 0.95, 8.36], [2.54, 4.6, 8.35], [2.87, 0.78, 9.66], [0.11, 4.76, 9.66], [2.83, 1.35, 11.47], [0.07, 4.18, 11.46], [4.29, 2.71, 11.4], [1.53, 2.82, 11.41], [1.44, 0.04, 11.92], [4.2, 5.49, 11.93], [2.79, 4.14, 13.54], [0.03, 1.39, 13.54], [0.13, 3.92, 13.54], [2.89, 1.61, 13.54], [4.17, 5.45, 15.25], [1.41, 0.08, 15.25], [1.6, 2.88, 15.64], [4.36, 2.65, 15.64], [0.07, 4.16, 15.64], [2.83, 1.37, 15.64], [0.15, 4.5, 17.49], [2.91, 1.03, 17.49], [2.55, 4.32, 18.49], [5.3, 1.22, 18.49], [1.3, 2.82, 19.7], [4.06, 2.71, 19.7], [4.06, 5.48, 19.76], [1.3, 0.05, 19.76], [5.3, 3.98, 20.97], [2.55, 1.55, 20.97], [2.91, 3.8, 21.97], [0.15, 1.73, 21.97], [2.83, 4.14, 23.82], [0.07, 1.39, 23.82], [4.36, 5.42, 23.82], [1.6, 0.12, 23.82], [1.41, 2.85, 24.21], [4.17, 2.68, 24.21], [2.79, 1.37, 25.92], [0.03, 4.16, 25.92], [0.13, 1.16, 25.92], [2.89, 4.38, 25.92], [4.21, 2.74, 27.62], [1.45, 2.79, 27.61], [0.09, 1.39, 28.02], [2.85, 4.15, 27.98], [1.49, 0.02, 27.92], [4.25, 5.52, 28.0], [0.17, 1.67, 29.91], [2.76, 3.86, 29.85], [1.49, 2.89, 31.18], [3.72, 0.74, 31.7], [2.13, 4.94, 32.76], [0.3, 3.26, 33.7], [1.46, 4.8, 55.38], [3.06, 0.43, 54.11], [1.68, 1.81, 52.77], [0.28, 0.44, 51.43], [1.66, 4.59, 50.1], [3.04, 0.44, 48.76], [1.66, 1.82, 47.42], [0.28, 0.44, 46.09], [1.66, 4.59, 44.75], [3.04, 0.44, 43.41], [1.66, 1.82, 42.07], [0.28, 0.44, 40.74], [1.66, 4.59, 39.4], [3.04, 0.44, 38.08], [1.68, 1.8, 36.73], [0.26, 0.48, 35.38], [1.45, 4.4, 34.13], [1.88, 4.39, 56.75], [0.42, 0.3, 55.63], [4.22, 2.04, 55.38], [0.3, 3.2, 54.11], [4.44, 4.58, 52.77], [3.04, 3.21, 51.43], [4.42, 1.82, 50.1], [0.28, 3.2, 48.76], [4.42, 4.59, 47.42], [3.04, 3.2, 46.09], [4.42, 1.82, 44.75], [0.28, 3.2, 43.41], [4.42, 4.59, 42.07], [3.04, 3.2, 40.74], [4.42, 1.82, 39.4], [0.28, 3.21, 38.05], [4.41, 4.62, 36.72], [3.04, 3.2, 35.41], [4.64, 2.09, 34.03], [4.64, 1.62, 56.75], [3.18, 3.06, 55.63]], "relaxed_positions_A": [[1.39, 0.34, 7.25], [4.15, 5.21, 7.25], [5.3, 0.95, 8.36], [2.54, 4.6, 8.35], [2.87, 0.78, 9.66], [0.11, 4.76, 9.66], [2.83, 1.35, 11.47], [0.07, 4.18, 11.46], [4.29, 2.71, 11.4], [1.53, 2.82, 11.41], [1.44, 0.04, 11.92], [4.2, 5.49, 11.93], [2.79, 4.14, 13.54], [0.03, 1.39, 13.54], [0.13, 3.92, 13.54], [2.89, 1.61, 13.54], [4.17, 5.45, 15.25], [1.41, 0.08, 15.25], [1.6, 2.88, 15.64], [4.36, 2.65, 15.64], [0.07, 4.16, 15.64], [2.83, 1.37, 15.64], [0.15, 4.5, 17.49], [2.91, 1.03, 17.49], [2.55, 4.32, 18.49], [5.3, 1.22, 18.49], [1.3, 2.82, 19.7], [4.06, 2.71, 19.7], [4.06, 5.48, 19.76], [1.3, 0.05, 19.76], [5.3, 3.98, 20.97], [2.55, 1.55, 20.97], [2.91, 3.8, 21.97], [0.15, 1.73, 21.97], [2.83, 4.14, 23.82], [0.07, 1.39, 23.82], [4.36, 5.42, 23.82], [1.6, 0.12, 23.82], [1.41, 2.85, 24.21], [4.17, 2.68, 24.21], [2.79, 1.37, 25.92], [0.03, 4.16, 25.92], [0.13, 1.16, 25.92], [2.89, 4.38, 25.92], [4.21, 2.73, 27.62], [1.44, 2.79, 27.64], [0.09, 1.39, 28.01], [2.85, 4.15, 27.98], [1.51, 0.03, 27.92], [4.27, 5.5, 27.99], [0.16, 1.63, 29.9], [2.8, 3.85, 29.85], [1.42, 2.93, 31.14], [3.65, 0.75, 31.71], [2.12, 4.98, 32.76], [0.29, 3.29, 33.68], [1.46, 4.84, 55.41], [3.07, 0.47, 54.13], [1.68, 1.85, 52.79], [0.29, 0.48, 51.46], [1.66, 4.63, 50.12], [3.04, 0.48, 48.78], [1.66, 1.86, 47.45], [0.29, 0.48, 46.11], [1.66, 4.63, 44.77], [3.04, 0.48, 43.43], [1.66, 1.86, 42.1], [0.29, 0.48, 40.76], [1.66, 4.63, 39.42], [3.04, 0.47, 38.1], [1.68, 1.84, 36.74], [0.26, 0.52, 35.39], [1.44, 4.44, 34.13], [1.88, 4.43, 56.77], [0.42, 0.34, 55.65], [4.22, 2.08, 55.41], [0.31, 3.24, 54.13], [4.44, 4.62, 52.79], [3.05, 3.25, 51.46], [4.42, 1.86, 50.12], [0.29, 3.25, 48.78], [4.42, 4.63, 47.45], [3.04, 3.25, 46.11], [4.42, 1.86, 44.77], [0.29, 3.25, 43.43], [4.42, 4.63, 42.1], [3.04, 3.25, 40.76], [4.42, 1.86, 39.42], [0.29, 3.25, 38.06], [4.4, 4.65, 36.74], [3.04, 3.25, 35.41], [4.64, 2.13, 34.05], [4.64, 1.66, 56.77], [3.18, 3.11, 55.65]], "largest_force_eV_per_A": 0.051}, "notes_on_the_results": {"warnings": ["SrBi₂Ta₂O₉'s bare levels, and so the dipole, are those of its partly filled plane, and may be far from a real surface's. So may the line-up, where the crystals hardly bond.", "Alone, the slab of Si has states deep in its gap, as a face that isn't fully reconstructed does. Its bare levels, the dipole and the work may therefore be far from a real surface's, and so may the line-up where the crystals hardly bond.", "The joined cell has rearranged, moving an atom of O in SrBi₂Ta₂O₉ by 3.0 Å, and another search could end elsewhere.", "The crystals have begun to react or mix, and the values include that. These atoms have lost at least half of their shortest bonds to their own crystal, and are bonded to the other: 1 Bi of SrBi₂Ta₂O₉ (from O to Si) and 1 O of SrBi₂Ta₂O₉ (from Bi to Si)."]}, "run_times": ["structure search with the learned potential PET-MAD and D3 (94 atoms): 335 s on 16 vCPUs (AMD EPYC).", "r²SCAN+rVV10 potentials and edges of a bulk crystal in our DFT code, 2 runs (2 to 28 atoms): 5 to 16 s each on 16 vCPUs (AMD EPYC, Intel Xeon).", "HSE06 band edges of a bulk crystal in our DFT code (28 atoms): 33 s on 60 vCPUs (AMD EPYC).", "HSE06 band edges of a bulk crystal in our DFT code (2 atoms): 6 s on 16 vCPUs (Intel Xeon).", "r²SCAN+rVV10 relaxation of a slab in our DFT code, 3 runs (38 to 94 atoms): 26 to 258 s each on 16 vCPUs (AMD EPYC).", "r²SCAN+rVV10 single point of a slab in our DFT code, 3 runs (38 to 94 atoms): 13 to 59 s each on 16 vCPUs (AMD EPYC)."]}